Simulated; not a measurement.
{"series": "Adsorption of CFx on amorphous HfO₂ with 6.7 OH per nm²", "what_changes": "the number of F", "about": "These values are gathered from the members' own records, and the series may have further members that aren't given here. A pair of members is compared in the methods that have both. The methods disagree on it if two put it in opposite orders, each by more than any stated margin, and it's otherwise too close to tell if one is within that margin. Signs are counted likewise. A percentage is null where the mean size is within the margin. Agreement between methods doesn't show that they're right.", "quantities": [{"quantity": "adsorption energy, in eV", "methods_and_checks": ["Plane-wave PAW DFT, with one adsorbate in a periodic slab's cell. A learned potential proposed the poses, r²SCAN+rVV10 relaxed the best, and the other functionals took its lowest structure, which they relaxed again on metals and left as it was elsewhere, so another form may be lower in them. Each value is for the lowest structure found in which the adsorbate stays whole, counted from the clean slab and the free adsorbate, and is negative for binding. A member that reacted in every start, or in effect in its lowest structure, is missing. Reactions weren't searched for and no barrier was calculated, so a member with no remark on a lower product may be only metastable too. Members can also differ in their cell, as each one's coverage shows, and unlike surfaces in their slab's thickness and in how fully they're ended."], "members": [{"member": "CF", "note": "0.8 per nm²; C bonded to the surface's Hf at 2.32 Å, hydrogen-bonded, with 1 Hf–O bond of the slab opened, reaching below the outermost atoms; the search also met a lower product of a reaction, at -3.25 eV in r²SCAN+rVV10; its class is unchecked against measurements", "r²SCAN+rVV10": -2.64, "rev-vdW-DF2": -2.47, "RPBE-D3": -2.17, "HSE06-D3": -2.58, "ωB97M-V": -2.23}, {"member": "CF2", "note": "0.8 per nm²; C bonded to the surface's Hf at 2.34 Å, with 1 C–F bond much stretched, with 1 Hf–O bond of the slab opened, reaching below the outermost atoms; the search also met a lower product of a reaction, at -3.08 eV in r²SCAN+rVV10; its class is unchecked against measurements; its own record has a doubt", "r²SCAN+rVV10": -1.76, "rev-vdW-DF2": -1.44, "RPBE-D3": -1.03, "HSE06-D3": -1.65, "ωB97M-V": -1.5}, {"member": "CF3", "note": "0.8 per nm²; C bonded to the surface's O at 1.31 Å, hydrogen-bonded, reaching below the outermost atoms; its class is unchecked against measurements", "r²SCAN+rVV10": -0.56, "rev-vdW-DF2": -0.42, "RPBE-D3": -0.12, "HSE06-D3": -0.56, "ωB97M-V": -0.43}, {"member": "CF4", "note": "0.8 per nm²; F partly bonded to the surface's Hf at 2.94 Å, reaching below the outermost atoms; its class is unchecked against measurements", "r²SCAN+rVV10": -0.39, "rev-vdW-DF2": -0.23, "RPBE-D3": -0.17, "HSE06-D3": -0.28, "ωB97M-V": -0.38}], "agreement": {"margin": 0.05, "all methods": {"on_each_member's_sign": {"agree": 4, "disagree": 0}, "on_each_pair's_order": {"agree": 5, "disagree": 0, "too_close_to_tell": 1}}, "rev-vdW-DF2 against r²SCAN+rVV10": {"on_each_member's_sign": {"agree": 4, "disagree": 0}, "on_each_pair's_order": {"agree": 6, "disagree": 0}, "mean_difference": 0.198, "mean_absolute_difference_as_percent_of_the_mean_size": 14.8, "mean_absolute_difference_in_changes_between_members_as_percent_of_their_mean_size": 6.9}, "RPBE-D3 against r²SCAN+rVV10": {"on_each_member's_sign": {"agree": 4, "disagree": 0}, "on_each_pair's_order": {"agree": 5, "disagree": 0, "too_close_to_tell": 1}, "mean_difference": 0.465, "mean_absolute_difference_as_percent_of_the_mean_size": 34.8, "mean_absolute_difference_in_changes_between_members_as_percent_of_their_mean_size": 19.6}, "HSE06-D3 against r²SCAN+rVV10": {"on_each_member's_sign": {"agree": 4, "disagree": 0}, "on_each_pair's_order": {"agree": 6, "disagree": 0}, "mean_difference": 0.07, "mean_absolute_difference_as_percent_of_the_mean_size": 5.2, "mean_absolute_difference_in_changes_between_members_as_percent_of_their_mean_size": 4.8}, "ωB97M-V against r²SCAN+rVV10": {"on_each_member's_sign": {"agree": 4, "disagree": 0}, "on_each_pair's_order": {"agree": 5, "disagree": 0, "too_close_to_tell": 1}, "mean_difference": 0.203, "mean_absolute_difference_as_percent_of_the_mean_size": 15.1, "mean_absolute_difference_in_changes_between_members_as_percent_of_their_mean_size": 16.7}}}]}